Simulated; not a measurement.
{"series": "Thermal ALD from MoH2Cp2 and SiH2I2", "what_changes": "the film or its face", "about": "These values are gathered from the members' own records, and the series may have further members that aren't given here. A pair of members is compared in the methods that have both. The methods disagree on it if two put it in opposite orders, each by more than any stated margin, and it's otherwise too close to tell if one is within that margin. Signs are counted likewise. A percentage is null where the mean size is within the margin. Agreement between methods doesn't show that they're right.", "quantities": [{"quantity": "the lowest temperature at which the precursor by itself goes on depositing its metal, or a carbide, nitride, oxide or phosphide of it, in K", "methods_and_checks": ["Our own mean-field simulations of thermal ALD on one face of the film, every 25 °C from 50 to 650 °C, with rate constants from plane-wave DFT: rev-vdW-DF2's structures and vibrations, and each functional's single points. Doses are 10 Pa of the precursor for 2 s and 100 Pa of each co-reactant for 10 s. optB88-vdW is close kin to rev-vdW-DF2, and RPBE has no dispersion, which can give a molecule a false barrier to landing. The model has only the film's own surface and buries free carbon only where a quantity says so, so it can miss the decomposition that ends a real window. It assumes that by-products never return, so that an uphill cycle can run, that a dose of Si or B limits itself, and that just one layer of a compound film can react in a cycle, and mixes freely. It also assumes that H and a co-reactant's own species don't crowd the precursor's, though in DFT's layers they do. Many windows rest on that, so a note gives rev-vdW-DF2's value with shared crowding where it differs. Each cycle has its own list of steps, whose choice can change a carbon-bearing precursor's growth hundreds of times, and decide whether there is any. A full layer can jam, since a step's products need their whole size in it, which can give a false lack of growth. Growth can be very sensitive to those sizes: making one residue 7% smaller cut one cycle's a hundredfold, and giving fragments that differ only in H their own sizes, in place of one, moved some onsets by over 200 K, in several functionals alike. Growth counts as the film's where it's near its composition, the precursor doesn't go on depositing with its residues, and no one foreign solid stays favoured, with over one atom a nm² of its foreign elements on the face, through all the doses (in unlimited growth, the precursor's) of the last cycle, or of most of the last ones where they swing. One usually is after some dose, so a real film may be impure. Growth doesn't count as self-limited where a longer dose of the precursor, or of a co-reactant with Al or Zn, was found to raise the deposit steeply, to several layers. All four functionals put every checked deposition from a halide, a carbonyl or RuO4 too far uphill, by about half of its enthalpy's mean size, so a lack of growth, or etching, may be false even where they agree. This model missed our pass mark against published processes (70% of each outcome right, and temperatures within 50 K, better than guessing their median and 75% in order). So did an earlier version, whose cases guided its changes. It ran at its own doses, on flat faces, and is fitted to no case, but wasn't built blind to any. Growth counted, self-limited or not, at any temperature that the paper tried, unless one foreign solid stayed favoured. The figures are rev-vdW-DF2's. Its new cases are too few for a pass. Of 6 processes that grew the metal, it grew it in 3, but all of those are just old cases with one more dose. In 6 that grew an oxide or a nitride, it grew no metal, but nothing else either. For 7 precursors, its temperatures of decomposition were a mean 219 K from the published ones (42% of the absolute temperature; +162 K with its sign), or 120 K (23%; +40 K) if their carbon can become graphite, against 85 K for guessing their median. Many of the published ones are only upper bounds, and one is disputed. On the old cases, which are no test of the changes, it grew the metal in 19 of the 24 that did (RPBE in 4, and rev-vdW-DF2 in 2 if every adsorbate crowds every other), and wrongly in 3 of the 11 that didn't. It was off by 78 K (16%; +58 K) in 18 lowest reported temperatures of growth, against 47 K for guessing, and by 267 K (50%; +255 K) in 8 of decomposition, or 126 K (24%; +37 K) with graphite, against 86 K. Temperatures outside 50 to 650 °C count as those ends, and without graphite 9 of the 15 precursors didn't decompose below 650 °C. Most of the processes that grew the metal burn the ligands of Ru, Rh or Ir, and none confirms the model's growth from a chloride, or of a silicide or an aluminide. The model also missed our pass mark on published processes for Co, Cu, Ni, Pt, W and four nitrides, with no silicide or aluminide among them. They were listed beforehand, but the model was then changed after runs on closely related cycles, and a few weren't calculated. In rev-vdW-DF2 it grew the metal in 13 of 15 that did (7 if every adsorbate crowds every other, and 4 in RPBE), though two of those were only a Cu precursor's own decomposition. The count stayed at 13 until more of nitrogen's steps were added, which made it 14, but that came after these results had been seen, so the gain is no test. It grew the metal in just 2 of 12 more that had been set aside as poorer tests. It grew a conducting nitride in 2 of 10 that did, and only from 450 °C. Of 28 that gave an oxide, another nitride or nothing, it wrongly grew the conductor in 11 (4 with that crowding), and nothing in 14. With O₂ or O₃ as the only co-reactant, all 12 processes of Co, Cu, Ni and W really gave oxides, but it gave the metal in 7. It was off by a mean 122 K (23% of the absolute temperature; +89 K with its sign) in 11 lowest reported temperatures of growth, most of all on the nitrides, against 79 K for guessing their median. In 11 temperatures of decomposition, many only bounds and none on Cu or Ni, it was off by 264 K (51%; +264 K), or 135 K (26%; +84 K) with graphite, against 66 K. Those figures count as 650 °C the 2 that didn't grow below that, and the 7 that didn't decompose (1 with graphite)."], "members": [{"member": "Mo₃Si(110)", "note": "No temperature can be given in rev-vdW-DF2, r²SCAN+rVV10 and RPBE. With shared crowding, 773 K. Any metal from the precursor by itself grows at this compound face's rates, though it would soon cover the face, so such growth may be false. The precursor's carbon has no sink in the model's main runs, so any that stays shuts the face, and limits the growth by assumption. A lack of deposition by the precursor alone, or a window's upper end, is therefore no sign that it's stable. In the other limit, if its carbon can also become graphite with no barrier, which may be too easy, the precursor alone first goes on depositing at 500 °C in rev-vdW-DF2. Only bare C atoms and chains become graphite, so any other fragments can jam the face, and delay that by over 100 K.", "optB88-vdW": 873.0}, {"member": "Mo₅Si₃(110)", "note": "No temperature can be given in rev-vdW-DF2, r²SCAN+rVV10, optB88-vdW and RPBE. The precursor's carbon has no sink in the model's main runs, so any that stays shuts the face, and limits the growth by assumption. A lack of deposition by the precursor alone, or a window's upper end, is therefore no sign that it's stable. In the other limit, if its carbon can also become graphite with no barrier, which may be too easy, the precursor alone first goes on depositing at 625 °C in rev-vdW-DF2. Only bare C atoms and chains become graphite, so any other fragments can jam the face, and delay that by over 100 K."}, {"member": "hexagonal MoSi₂(10-11)", "note": "No temperature can be given in r²SCAN+rVV10 and RPBE. With shared crowding, 748 K. Any metal from the precursor by itself grows at this compound face's rates, though it would soon cover the face, so such growth may be false. The precursor's carbon has no sink in the model's main runs, so any that stays shuts the face, and limits the growth by assumption. A lack of deposition by the precursor alone, or a window's upper end, is therefore no sign that it's stable. In the other limit, if its carbon can also become graphite with no barrier, which may be too easy, the precursor alone first goes on depositing at 450 °C in rev-vdW-DF2. Only bare C atoms and chains become graphite, so any other fragments can jam the face, and delay that by over 100 K."}, {"member": "tetragonal MoSi₂(110)", "note": "No temperature can be given in rev-vdW-DF2, r²SCAN+rVV10, optB88-vdW and RPBE. As the precursor lands, a ligand already lets go of much of its hold on the metal, so its binding includes that, and its first barriers aren't those of the whole molecule. Whether a search finds such a form is partly chance, and can make similar precursors' binding differ by over 2 eV. The precursor's carbon has no sink in the model's main runs, so any that stays shuts the face, and limits the growth by assumption. A lack of deposition by the precursor alone, or a window's upper end, is therefore no sign that it's stable. In the other limit, if its carbon can also become graphite with no barrier, which may be too easy, the precursor alone first goes on depositing at 575 °C in rev-vdW-DF2. Only bare C atoms and chains become graphite, so any other fragments can jam the face, and delay that by over 100 K."}, {"member": "tetragonal MoSi₂(112)", "note": "No temperature can be given in rev-vdW-DF2, r²SCAN+rVV10 and RPBE. Any metal from the precursor by itself grows at this compound face's rates, though it would soon cover the face, so such growth may be false. The precursor's carbon has no sink in the model's main runs, so any that stays shuts the face, and limits the growth by assumption. A lack of deposition by the precursor alone, or a window's upper end, is therefore no sign that it's stable. In the other limit, if its carbon can also become graphite with no barrier, which may be too easy, the precursor alone still stops up to 650 °C in rev-vdW-DF2. Other residues, or fragments that don't reach bare C, can still shut the face, so that is no sign of stability either.", "optB88-vdW": 898.0}]}, {"quantity": "the lowest temperature at which one dose of the precursor by itself leaves a C atom a nm² in broken ligands, in K", "methods_and_checks": ["Our own mean-field simulations of thermal ALD on one face of the film, every 25 °C from 50 to 650 °C, with rate constants from plane-wave DFT: rev-vdW-DF2's structures and vibrations, and each functional's single points. Doses are 10 Pa of the precursor for 2 s and 100 Pa of each co-reactant for 10 s. optB88-vdW is close kin to rev-vdW-DF2, and RPBE has no dispersion, which can give a molecule a false barrier to landing. The model has only the film's own surface and buries free carbon only where a quantity says so, so it can miss the decomposition that ends a real window. It assumes that by-products never return, so that an uphill cycle can run, that a dose of Si or B limits itself, and that just one layer of a compound film can react in a cycle, and mixes freely. It also assumes that H and a co-reactant's own species don't crowd the precursor's, though in DFT's layers they do. Many windows rest on that, so a note gives rev-vdW-DF2's value with shared crowding where it differs. Each cycle has its own list of steps, whose choice can change a carbon-bearing precursor's growth hundreds of times, and decide whether there is any. A full layer can jam, since a step's products need their whole size in it, which can give a false lack of growth. Growth can be very sensitive to those sizes: making one residue 7% smaller cut one cycle's a hundredfold, and giving fragments that differ only in H their own sizes, in place of one, moved some onsets by over 200 K, in several functionals alike. Growth counts as the film's where it's near its composition, the precursor doesn't go on depositing with its residues, and no one foreign solid stays favoured, with over one atom a nm² of its foreign elements on the face, through all the doses (in unlimited growth, the precursor's) of the last cycle, or of most of the last ones where they swing. One usually is after some dose, so a real film may be impure. Growth doesn't count as self-limited where a longer dose of the precursor, or of a co-reactant with Al or Zn, was found to raise the deposit steeply, to several layers. All four functionals put every checked deposition from a halide, a carbonyl or RuO4 too far uphill, by about half of its enthalpy's mean size, so a lack of growth, or etching, may be false even where they agree. This model missed our pass mark against published processes (70% of each outcome right, and temperatures within 50 K, better than guessing their median and 75% in order). So did an earlier version, whose cases guided its changes. It ran at its own doses, on flat faces, and is fitted to no case, but wasn't built blind to any. Growth counted, self-limited or not, at any temperature that the paper tried, unless one foreign solid stayed favoured. The figures are rev-vdW-DF2's. Its new cases are too few for a pass. Of 6 processes that grew the metal, it grew it in 3, but all of those are just old cases with one more dose. In 6 that grew an oxide or a nitride, it grew no metal, but nothing else either. For 7 precursors, its temperatures of decomposition were a mean 219 K from the published ones (42% of the absolute temperature; +162 K with its sign), or 120 K (23%; +40 K) if their carbon can become graphite, against 85 K for guessing their median. Many of the published ones are only upper bounds, and one is disputed. On the old cases, which are no test of the changes, it grew the metal in 19 of the 24 that did (RPBE in 4, and rev-vdW-DF2 in 2 if every adsorbate crowds every other), and wrongly in 3 of the 11 that didn't. It was off by 78 K (16%; +58 K) in 18 lowest reported temperatures of growth, against 47 K for guessing, and by 267 K (50%; +255 K) in 8 of decomposition, or 126 K (24%; +37 K) with graphite, against 86 K. Temperatures outside 50 to 650 °C count as those ends, and without graphite 9 of the 15 precursors didn't decompose below 650 °C. Most of the processes that grew the metal burn the ligands of Ru, Rh or Ir, and none confirms the model's growth from a chloride, or of a silicide or an aluminide. The model also missed our pass mark on published processes for Co, Cu, Ni, Pt, W and four nitrides, with no silicide or aluminide among them. They were listed beforehand, but the model was then changed after runs on closely related cycles, and a few weren't calculated. In rev-vdW-DF2 it grew the metal in 13 of 15 that did (7 if every adsorbate crowds every other, and 4 in RPBE), though two of those were only a Cu precursor's own decomposition. The count stayed at 13 until more of nitrogen's steps were added, which made it 14, but that came after these results had been seen, so the gain is no test. It grew the metal in just 2 of 12 more that had been set aside as poorer tests. It grew a conducting nitride in 2 of 10 that did, and only from 450 °C. Of 28 that gave an oxide, another nitride or nothing, it wrongly grew the conductor in 11 (4 with that crowding), and nothing in 14. With O₂ or O₃ as the only co-reactant, all 12 processes of Co, Cu, Ni and W really gave oxides, but it gave the metal in 7. It was off by a mean 122 K (23% of the absolute temperature; +89 K with its sign) in 11 lowest reported temperatures of growth, most of all on the nitrides, against 79 K for guessing their median. In 11 temperatures of decomposition, many only bounds and none on Cu or Ni, it was off by 264 K (51%; +264 K), or 135 K (26%; +84 K) with graphite, against 66 K. Those figures count as 650 °C the 2 that didn't grow below that, and the 7 that didn't decompose (1 with graphite)."], "members": [{"member": "Mo₃Si(110)", "note": "Perhaps lower in rev-vdW-DF2, r²SCAN+rVV10 and optB88-vdW. Any metal from the precursor by itself grows at this compound face's rates, though it would soon cover the face, so such growth may be false. The precursor's carbon has no sink in the model's main runs, so any that stays shuts the face, and limits the growth by assumption. A lack of deposition by the precursor alone, or a window's upper end, is therefore no sign that it's stable. In the other limit, if its carbon can also become graphite with no barrier, which may be too easy, the precursor alone first goes on depositing at 500 °C in rev-vdW-DF2. Only bare C atoms and chains become graphite, so any other fragments can jam the face, and delay that by over 100 K.", "rev-vdW-DF2": 323.0, "r²SCAN+rVV10": 323.0, "optB88-vdW": 323.0, "RPBE": 923.0}, {"member": "Mo₅Si₃(110)", "note": "Perhaps lower in rev-vdW-DF2, r²SCAN+rVV10 and optB88-vdW. The precursor's carbon has no sink in the model's main runs, so any that stays shuts the face, and limits the growth by assumption. A lack of deposition by the precursor alone, or a window's upper end, is therefore no sign that it's stable. In the other limit, if its carbon can also become graphite with no barrier, which may be too easy, the precursor alone first goes on depositing at 625 °C in rev-vdW-DF2. Only bare C atoms and chains become graphite, so any other fragments can jam the face, and delay that by over 100 K.", "rev-vdW-DF2": 323.0, "r²SCAN+rVV10": 323.0, "optB88-vdW": 323.0, "RPBE": 773.0}, {"member": "hexagonal MoSi₂(10-11)", "note": "None up to 923 K in RPBE. Perhaps lower in rev-vdW-DF2, r²SCAN+rVV10 and optB88-vdW. With shared crowding, 448 K. Any metal from the precursor by itself grows at this compound face's rates, though it would soon cover the face, so such growth may be false. The precursor's carbon has no sink in the model's main runs, so any that stays shuts the face, and limits the growth by assumption. A lack of deposition by the precursor alone, or a window's upper end, is therefore no sign that it's stable. In the other limit, if its carbon can also become graphite with no barrier, which may be too easy, the precursor alone first goes on depositing at 450 °C in rev-vdW-DF2. Only bare C atoms and chains become graphite, so any other fragments can jam the face, and delay that by over 100 K.", "rev-vdW-DF2": 323.0, "r²SCAN+rVV10": 323.0, "optB88-vdW": 323.0}, {"member": "tetragonal MoSi₂(110)", "note": "Perhaps lower in rev-vdW-DF2, r²SCAN+rVV10, optB88-vdW and RPBE. As the precursor lands, a ligand already lets go of much of its hold on the metal, so its binding includes that, and its first barriers aren't those of the whole molecule. Whether a search finds such a form is partly chance, and can make similar precursors' binding differ by over 2 eV. The precursor's carbon has no sink in the model's main runs, so any that stays shuts the face, and limits the growth by assumption. A lack of deposition by the precursor alone, or a window's upper end, is therefore no sign that it's stable. In the other limit, if its carbon can also become graphite with no barrier, which may be too easy, the precursor alone first goes on depositing at 575 °C in rev-vdW-DF2. Only bare C atoms and chains become graphite, so any other fragments can jam the face, and delay that by over 100 K.", "rev-vdW-DF2": 323.0, "r²SCAN+rVV10": 323.0, "optB88-vdW": 323.0, "RPBE": 323.0}, {"member": "tetragonal MoSi₂(112)", "note": "None up to 923 K in RPBE. Perhaps lower in rev-vdW-DF2, r²SCAN+rVV10 and optB88-vdW. With shared crowding, 673 K. Any metal from the precursor by itself grows at this compound face's rates, though it would soon cover the face, so such growth may be false. The precursor's carbon has no sink in the model's main runs, so any that stays shuts the face, and limits the growth by assumption. A lack of deposition by the precursor alone, or a window's upper end, is therefore no sign that it's stable. In the other limit, if its carbon can also become graphite with no barrier, which may be too easy, the precursor alone still stops up to 650 °C in rev-vdW-DF2. Other residues, or fragments that don't reach bare C, can still shut the face, so that is no sign of stability either.", "rev-vdW-DF2": 323.0, "r²SCAN+rVV10": 323.0, "optB88-vdW": 323.0}], "agreement": {"margin": 25.0, "all methods but RPBE": {"on_each_member's_sign": {"agree": 5, "disagree": 0}, "on_each_pair's_order": {"agree": 0, "disagree": 0, "too_close_to_tell": 10}}, "all methods": {"on_each_member's_sign": {"agree": 5, "disagree": 0}, "on_each_pair's_order": {"agree": 0, "disagree": 0, "too_close_to_tell": 10}}, "r²SCAN+rVV10 against rev-vdW-DF2": {"on_each_member's_sign": {"agree": 5, "disagree": 0}, "on_each_pair's_order": {"agree": 0, "disagree": 0, "too_close_to_tell": 10}, "mean_difference": 0.0, "mean_absolute_difference_as_percent_of_the_mean_size": 0.0, "mean_absolute_difference_in_changes_between_members_as_percent_of_their_mean_size": null}, "optB88-vdW against rev-vdW-DF2": {"on_each_member's_sign": {"agree": 5, "disagree": 0}, "on_each_pair's_order": {"agree": 0, "disagree": 0, "too_close_to_tell": 10}, "mean_difference": 0.0, "mean_absolute_difference_as_percent_of_the_mean_size": 0.0, "mean_absolute_difference_in_changes_between_members_as_percent_of_their_mean_size": null}, "RPBE against rev-vdW-DF2": {"on_each_member's_sign": {"agree": 3, "disagree": 0}, "on_each_pair's_order": {"agree": 0, "disagree": 0, "too_close_to_tell": 3}, "mean_difference": 350.0, "mean_absolute_difference_as_percent_of_the_mean_size": 108.4, "mean_absolute_difference_in_changes_between_members_as_percent_of_their_mean_size": null}}}, {"quantity": "the lowest temperature at which the precursor by itself goes on depositing if its carbon can also become graphite with no barrier, in K", "methods_and_checks": ["Our own mean-field simulations of thermal ALD on one face of the film, every 25 °C from 50 to 650 °C, with rate constants from plane-wave DFT: rev-vdW-DF2's structures and vibrations, and each functional's single points. Doses are 10 Pa of the precursor for 2 s and 100 Pa of each co-reactant for 10 s. optB88-vdW is close kin to rev-vdW-DF2, and RPBE has no dispersion, which can give a molecule a false barrier to landing. The model has only the film's own surface and buries free carbon only where a quantity says so, so it can miss the decomposition that ends a real window. It assumes that by-products never return, so that an uphill cycle can run, that a dose of Si or B limits itself, and that just one layer of a compound film can react in a cycle, and mixes freely. It also assumes that H and a co-reactant's own species don't crowd the precursor's, though in DFT's layers they do. Many windows rest on that, so a note gives rev-vdW-DF2's value with shared crowding where it differs. Each cycle has its own list of steps, whose choice can change a carbon-bearing precursor's growth hundreds of times, and decide whether there is any. A full layer can jam, since a step's products need their whole size in it, which can give a false lack of growth. Growth can be very sensitive to those sizes: making one residue 7% smaller cut one cycle's a hundredfold, and giving fragments that differ only in H their own sizes, in place of one, moved some onsets by over 200 K, in several functionals alike. Growth counts as the film's where it's near its composition, the precursor doesn't go on depositing with its residues, and no one foreign solid stays favoured, with over one atom a nm² of its foreign elements on the face, through all the doses (in unlimited growth, the precursor's) of the last cycle, or of most of the last ones where they swing. One usually is after some dose, so a real film may be impure. Growth doesn't count as self-limited where a longer dose of the precursor, or of a co-reactant with Al or Zn, was found to raise the deposit steeply, to several layers. All four functionals put every checked deposition from a halide, a carbonyl or RuO4 too far uphill, by about half of its enthalpy's mean size, so a lack of growth, or etching, may be false even where they agree. This model missed our pass mark against published processes (70% of each outcome right, and temperatures within 50 K, better than guessing their median and 75% in order). So did an earlier version, whose cases guided its changes. It ran at its own doses, on flat faces, and is fitted to no case, but wasn't built blind to any. Growth counted, self-limited or not, at any temperature that the paper tried, unless one foreign solid stayed favoured. The figures are rev-vdW-DF2's. Its new cases are too few for a pass. Of 6 processes that grew the metal, it grew it in 3, but all of those are just old cases with one more dose. In 6 that grew an oxide or a nitride, it grew no metal, but nothing else either. For 7 precursors, its temperatures of decomposition were a mean 219 K from the published ones (42% of the absolute temperature; +162 K with its sign), or 120 K (23%; +40 K) if their carbon can become graphite, against 85 K for guessing their median. Many of the published ones are only upper bounds, and one is disputed. On the old cases, which are no test of the changes, it grew the metal in 19 of the 24 that did (RPBE in 4, and rev-vdW-DF2 in 2 if every adsorbate crowds every other), and wrongly in 3 of the 11 that didn't. It was off by 78 K (16%; +58 K) in 18 lowest reported temperatures of growth, against 47 K for guessing, and by 267 K (50%; +255 K) in 8 of decomposition, or 126 K (24%; +37 K) with graphite, against 86 K. Temperatures outside 50 to 650 °C count as those ends, and without graphite 9 of the 15 precursors didn't decompose below 650 °C. Most of the processes that grew the metal burn the ligands of Ru, Rh or Ir, and none confirms the model's growth from a chloride, or of a silicide or an aluminide. The model also missed our pass mark on published processes for Co, Cu, Ni, Pt, W and four nitrides, with no silicide or aluminide among them. They were listed beforehand, but the model was then changed after runs on closely related cycles, and a few weren't calculated. In rev-vdW-DF2 it grew the metal in 13 of 15 that did (7 if every adsorbate crowds every other, and 4 in RPBE), though two of those were only a Cu precursor's own decomposition. The count stayed at 13 until more of nitrogen's steps were added, which made it 14, but that came after these results had been seen, so the gain is no test. It grew the metal in just 2 of 12 more that had been set aside as poorer tests. It grew a conducting nitride in 2 of 10 that did, and only from 450 °C. Of 28 that gave an oxide, another nitride or nothing, it wrongly grew the conductor in 11 (4 with that crowding), and nothing in 14. With O₂ or O₃ as the only co-reactant, all 12 processes of Co, Cu, Ni and W really gave oxides, but it gave the metal in 7. It was off by a mean 122 K (23% of the absolute temperature; +89 K with its sign) in 11 lowest reported temperatures of growth, most of all on the nitrides, against 79 K for guessing their median. In 11 temperatures of decomposition, many only bounds and none on Cu or Ni, it was off by 264 K (51%; +264 K), or 135 K (26%; +84 K) with graphite, against 66 K. Those figures count as 650 °C the 2 that didn't grow below that, and the 7 that didn't decompose (1 with graphite)."], "members": [{"member": "Mo₃Si(110)", "note": "Any metal from the precursor by itself grows at this compound face's rates, though it would soon cover the face, so such growth may be false. The precursor's carbon has no sink in the model's main runs, so any that stays shuts the face, and limits the growth by assumption. A lack of deposition by the precursor alone, or a window's upper end, is therefore no sign that it's stable. In the other limit, if its carbon can also become graphite with no barrier, which may be too easy, the precursor alone first goes on depositing at 500 °C in rev-vdW-DF2. Only bare C atoms and chains become graphite, so any other fragments can jam the face, and delay that by over 100 K.", "rev-vdW-DF2": 773.0, "r²SCAN+rVV10": 848.0, "optB88-vdW": 748.0, "RPBE": 923.0}, {"member": "Mo₅Si₃(110)", "note": "No temperature can be given in r²SCAN+rVV10 and RPBE. The precursor's carbon has no sink in the model's main runs, so any that stays shuts the face, and limits the growth by assumption. A lack of deposition by the precursor alone, or a window's upper end, is therefore no sign that it's stable. In the other limit, if its carbon can also become graphite with no barrier, which may be too easy, the precursor alone first goes on depositing at 625 °C in rev-vdW-DF2. Only bare C atoms and chains become graphite, so any other fragments can jam the face, and delay that by over 100 K.", "rev-vdW-DF2": 898.0, "optB88-vdW": 848.0}, {"member": "hexagonal MoSi₂(10-11)", "note": "No temperature can be given in RPBE. Any metal from the precursor by itself grows at this compound face's rates, though it would soon cover the face, so such growth may be false. The precursor's carbon has no sink in the model's main runs, so any that stays shuts the face, and limits the growth by assumption. A lack of deposition by the precursor alone, or a window's upper end, is therefore no sign that it's stable. In the other limit, if its carbon can also become graphite with no barrier, which may be too easy, the precursor alone first goes on depositing at 450 °C in rev-vdW-DF2. Only bare C atoms and chains become graphite, so any other fragments can jam the face, and delay that by over 100 K.", "rev-vdW-DF2": 723.0, "optB88-vdW": 698.0}, {"member": "tetragonal MoSi₂(110)", "note": "No temperature can be given in r²SCAN+rVV10. As the precursor lands, a ligand already lets go of much of its hold on the metal, so its binding includes that, and its first barriers aren't those of the whole molecule. Whether a search finds such a form is partly chance, and can make similar precursors' binding differ by over 2 eV. The precursor's carbon has no sink in the model's main runs, so any that stays shuts the face, and limits the growth by assumption. A lack of deposition by the precursor alone, or a window's upper end, is therefore no sign that it's stable. In the other limit, if its carbon can also become graphite with no barrier, which may be too easy, the precursor alone first goes on depositing at 575 °C in rev-vdW-DF2. Only bare C atoms and chains become graphite, so any other fragments can jam the face, and delay that by over 100 K.", "rev-vdW-DF2": 848.0, "optB88-vdW": 873.0}, {"member": "tetragonal MoSi₂(112)", "note": "No temperature can be given in rev-vdW-DF2, r²SCAN+rVV10, optB88-vdW and RPBE. Any metal from the precursor by itself grows at this compound face's rates, though it would soon cover the face, so such growth may be false. The precursor's carbon has no sink in the model's main runs, so any that stays shuts the face, and limits the growth by assumption. A lack of deposition by the precursor alone, or a window's upper end, is therefore no sign that it's stable. In the other limit, if its carbon can also become graphite with no barrier, which may be too easy, the precursor alone still stops up to 650 °C in rev-vdW-DF2. Other residues, or fragments that don't reach bare C, can still shut the face, so that is no sign of stability either."}]}, {"quantity": "the width of the film's window of self-limited growth up to 400 °C, in K (25 for each temperature in it)", "methods_and_checks": ["Our own mean-field simulations of thermal ALD on one face of the film, every 25 °C from 50 to 650 °C, with rate constants from plane-wave DFT: rev-vdW-DF2's structures and vibrations, and each functional's single points. Doses are 10 Pa of the precursor for 2 s and 100 Pa of each co-reactant for 10 s. optB88-vdW is close kin to rev-vdW-DF2, and RPBE has no dispersion, which can give a molecule a false barrier to landing. The model has only the film's own surface and buries free carbon only where a quantity says so, so it can miss the decomposition that ends a real window. It assumes that by-products never return, so that an uphill cycle can run, that a dose of Si or B limits itself, and that just one layer of a compound film can react in a cycle, and mixes freely. It also assumes that H and a co-reactant's own species don't crowd the precursor's, though in DFT's layers they do. Many windows rest on that, so a note gives rev-vdW-DF2's value with shared crowding where it differs. Each cycle has its own list of steps, whose choice can change a carbon-bearing precursor's growth hundreds of times, and decide whether there is any. A full layer can jam, since a step's products need their whole size in it, which can give a false lack of growth. Growth can be very sensitive to those sizes: making one residue 7% smaller cut one cycle's a hundredfold, and giving fragments that differ only in H their own sizes, in place of one, moved some onsets by over 200 K, in several functionals alike. Growth counts as the film's where it's near its composition, the precursor doesn't go on depositing with its residues, and no one foreign solid stays favoured, with over one atom a nm² of its foreign elements on the face, through all the doses (in unlimited growth, the precursor's) of the last cycle, or of most of the last ones where they swing. One usually is after some dose, so a real film may be impure. Growth doesn't count as self-limited where a longer dose of the precursor, or of a co-reactant with Al or Zn, was found to raise the deposit steeply, to several layers. All four functionals put every checked deposition from a halide, a carbonyl or RuO4 too far uphill, by about half of its enthalpy's mean size, so a lack of growth, or etching, may be false even where they agree. This model missed our pass mark against published processes (70% of each outcome right, and temperatures within 50 K, better than guessing their median and 75% in order). So did an earlier version, whose cases guided its changes. It ran at its own doses, on flat faces, and is fitted to no case, but wasn't built blind to any. Growth counted, self-limited or not, at any temperature that the paper tried, unless one foreign solid stayed favoured. The figures are rev-vdW-DF2's. Its new cases are too few for a pass. Of 6 processes that grew the metal, it grew it in 3, but all of those are just old cases with one more dose. In 6 that grew an oxide or a nitride, it grew no metal, but nothing else either. For 7 precursors, its temperatures of decomposition were a mean 219 K from the published ones (42% of the absolute temperature; +162 K with its sign), or 120 K (23%; +40 K) if their carbon can become graphite, against 85 K for guessing their median. Many of the published ones are only upper bounds, and one is disputed. On the old cases, which are no test of the changes, it grew the metal in 19 of the 24 that did (RPBE in 4, and rev-vdW-DF2 in 2 if every adsorbate crowds every other), and wrongly in 3 of the 11 that didn't. It was off by 78 K (16%; +58 K) in 18 lowest reported temperatures of growth, against 47 K for guessing, and by 267 K (50%; +255 K) in 8 of decomposition, or 126 K (24%; +37 K) with graphite, against 86 K. Temperatures outside 50 to 650 °C count as those ends, and without graphite 9 of the 15 precursors didn't decompose below 650 °C. Most of the processes that grew the metal burn the ligands of Ru, Rh or Ir, and none confirms the model's growth from a chloride, or of a silicide or an aluminide. The model also missed our pass mark on published processes for Co, Cu, Ni, Pt, W and four nitrides, with no silicide or aluminide among them. They were listed beforehand, but the model was then changed after runs on closely related cycles, and a few weren't calculated. In rev-vdW-DF2 it grew the metal in 13 of 15 that did (7 if every adsorbate crowds every other, and 4 in RPBE), though two of those were only a Cu precursor's own decomposition. The count stayed at 13 until more of nitrogen's steps were added, which made it 14, but that came after these results had been seen, so the gain is no test. It grew the metal in just 2 of 12 more that had been set aside as poorer tests. It grew a conducting nitride in 2 of 10 that did, and only from 450 °C. Of 28 that gave an oxide, another nitride or nothing, it wrongly grew the conductor in 11 (4 with that crowding), and nothing in 14. With O₂ or O₃ as the only co-reactant, all 12 processes of Co, Cu, Ni and W really gave oxides, but it gave the metal in 7. It was off by a mean 122 K (23% of the absolute temperature; +89 K with its sign) in 11 lowest reported temperatures of growth, most of all on the nitrides, against 79 K for guessing their median. In 11 temperatures of decomposition, many only bounds and none on Cu or Ni, it was off by 264 K (51%; +264 K), or 135 K (26%; +84 K) with graphite, against 66 K. Those figures count as 650 °C the 2 that didn't grow below that, and the 7 that didn't decompose (1 with graphite)."], "members": [{"member": "Mo₃Si(110)", "note": "Any metal from the precursor by itself grows at this compound face's rates, though it would soon cover the face, so such growth may be false. The precursor's carbon has no sink in the model's main runs, so any that stays shuts the face, and limits the growth by assumption. A lack of deposition by the precursor alone, or a window's upper end, is therefore no sign that it's stable. In the other limit, if its carbon can also become graphite with no barrier, which may be too easy, the precursor alone first goes on depositing at 500 °C in rev-vdW-DF2. Only bare C atoms and chains become graphite, so any other fragments can jam the face, and delay that by over 100 K. ", "rev-vdW-DF2": 0.0, "r²SCAN+rVV10": 0.0, "optB88-vdW": 0.0, "RPBE": 0.0}, {"member": "Mo₅Si₃(110)", "note": "The precursor's carbon has no sink in the model's main runs, so any that stays shuts the face, and limits the growth by assumption. A lack of deposition by the precursor alone, or a window's upper end, is therefore no sign that it's stable. In the other limit, if its carbon can also become graphite with no barrier, which may be too easy, the precursor alone first goes on depositing at 625 °C in rev-vdW-DF2. Only bare C atoms and chains become graphite, so any other fragments can jam the face, and delay that by over 100 K. ", "rev-vdW-DF2": 0.0, "r²SCAN+rVV10": 0.0, "optB88-vdW": 0.0, "RPBE": 0.0}, {"member": "hexagonal MoSi₂(10-11)", "note": "Any metal from the precursor by itself grows at this compound face's rates, though it would soon cover the face, so such growth may be false. The precursor's carbon has no sink in the model's main runs, so any that stays shuts the face, and limits the growth by assumption. A lack of deposition by the precursor alone, or a window's upper end, is therefore no sign that it's stable. In the other limit, if its carbon can also become graphite with no barrier, which may be too easy, the precursor alone first goes on depositing at 450 °C in rev-vdW-DF2. Only bare C atoms and chains become graphite, so any other fragments can jam the face, and delay that by over 100 K. Near or below the simulated amounts of I*, DFT's layers rebuild the face or react, so their saturation is unsure, and a real face may go on reacting.", "rev-vdW-DF2": 0.0, "r²SCAN+rVV10": 0.0, "optB88-vdW": 0.0, "RPBE": 0.0}, {"member": "tetragonal MoSi₂(110)", "note": "As the precursor lands, a ligand already lets go of much of its hold on the metal, so its binding includes that, and its first barriers aren't those of the whole molecule. Whether a search finds such a form is partly chance, and can make similar precursors' binding differ by over 2 eV. The precursor's carbon has no sink in the model's main runs, so any that stays shuts the face, and limits the growth by assumption. A lack of deposition by the precursor alone, or a window's upper end, is therefore no sign that it's stable. In the other limit, if its carbon can also become graphite with no barrier, which may be too easy, the precursor alone first goes on depositing at 575 °C in rev-vdW-DF2. Only bare C atoms and chains become graphite, so any other fragments can jam the face, and delay that by over 100 K.", "rev-vdW-DF2": 0.0, "r²SCAN+rVV10": 0.0, "optB88-vdW": 0.0, "RPBE": 0.0}, {"member": "tetragonal MoSi₂(112)", "note": "Any metal from the precursor by itself grows at this compound face's rates, though it would soon cover the face, so such growth may be false. The precursor's carbon has no sink in the model's main runs, so any that stays shuts the face, and limits the growth by assumption. A lack of deposition by the precursor alone, or a window's upper end, is therefore no sign that it's stable. In the other limit, if its carbon can also become graphite with no barrier, which may be too easy, the precursor alone still stops up to 650 °C in rev-vdW-DF2. Other residues, or fragments that don't reach bare C, can still shut the face, so that is no sign of stability either. Near or below the simulated amounts of Si*, DFT's layers rebuild the face or react, so their saturation is unsure, and a real face may go on reacting.", "rev-vdW-DF2": 0.0, "r²SCAN+rVV10": 0.0, "optB88-vdW": 0.0, "RPBE": 0.0}], "agreement": {"margin": 25.0, "all methods but RPBE": {"on_each_member's_sign": {"agree": 0, "disagree": 0, "too_close_to_tell": 5}, "on_each_pair's_order": {"agree": 0, "disagree": 0, "too_close_to_tell": 10}}, "all methods": {"on_each_member's_sign": {"agree": 0, "disagree": 0, "too_close_to_tell": 5}, "on_each_pair's_order": {"agree": 0, "disagree": 0, "too_close_to_tell": 10}}, "r²SCAN+rVV10 against rev-vdW-DF2": {"on_each_member's_sign": {"agree": 0, "disagree": 0, "too_close_to_tell": 5}, "on_each_pair's_order": {"agree": 0, "disagree": 0, "too_close_to_tell": 10}, "mean_difference": 0.0, "mean_absolute_difference_as_percent_of_the_mean_size": null, "mean_absolute_difference_in_changes_between_members_as_percent_of_their_mean_size": null}, "optB88-vdW against rev-vdW-DF2": {"on_each_member's_sign": {"agree": 0, "disagree": 0, "too_close_to_tell": 5}, "on_each_pair's_order": {"agree": 0, "disagree": 0, "too_close_to_tell": 10}, "mean_difference": 0.0, "mean_absolute_difference_as_percent_of_the_mean_size": null, "mean_absolute_difference_in_changes_between_members_as_percent_of_their_mean_size": null}, "RPBE against rev-vdW-DF2": {"on_each_member's_sign": {"agree": 0, "disagree": 0, "too_close_to_tell": 5}, "on_each_pair's_order": {"agree": 0, "disagree": 0, "too_close_to_tell": 10}, "mean_difference": 0.0, "mean_absolute_difference_as_percent_of_the_mean_size": null, "mean_absolute_difference_in_changes_between_members_as_percent_of_their_mean_size": null}}}]}